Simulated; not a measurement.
{"series": "Rh clusters on bare monoclinic WO₃(001)", "what_changes": "the number of atoms", "about": "These values are gathered from the members' own records, and the series may have further members that aren't given here. A pair of members is compared in the methods that have both. The methods disagree on it if two put it in opposite orders, each by more than any stated margin, and it's otherwise too close to tell if one is within that margin. Signs are counted likewise. A percentage is null where the mean size is within the margin. Agreement between methods doesn't show that they're right.", "quantities": [{"quantity": "heaped less flat, for the whole cluster (positive if flat is lower), in eV", "methods_and_checks": ["Slab DFT in our DFT code, on the lowest flat and heaped clusters that a search with learned potentials and DFT found. Each semilocal method relaxed those, and any hybrid's or VASP's values are single points. A positive binding is a gain. One that breaks or much stretches a bond of the slab counts as reacted, and is used only where no other was found, or where most clusters react. A cluster is heaped if an atom sits on top of others, or stands over 1.2 Å above one and clearly further from the slab, so an upright one counts. Any other is called flat, and can be tilted, puckered or even three-dimensional. Either may be a saddle. This method missed our own marks against measurements. In r²SCAN+rVV10, dimers' binding on metals had a median error of 47% (0.09 eV; always guessing the measured median gives 34%), too strong in 6 of 14, with the right sign in 10 of 11 changes over 0.1 eV. Lone atoms' binding, nearly all on metals, had a median error of 26% (0.53 eV; always guessing the measured median gives 15%), too strong in 21 of 26, with the right sign in 48 of 62 changes over 0.1 eV. Whether the flat cluster of six is the lower gave the observed wetting in 50 of 59 pairs, and wrongly said 'wets' in 9 and 'does not wet' in 0, while guessing that metals alone are wetted gets 50. No nitride, silica or passivated face was among these. The search can miss a form's lowest cluster, and the slab, its mesh or a sheet's cell can be too small. A search of twice the effort from another seed, on 25 random pairs whose surface mostly stays intact, ended over 0.1 eV lower for 8 of 129 structures and as much higher for 1 (by at most 1.2 eV, or 11% of that one's binding against free atoms). It found 6 forms that the first hadn't, and missed 3. With a denser mesh (and a metal one layer thicker) or a wider sheet, the binding per atom of 12 clusters of four against free atoms moved by at most 0.09 eV (2%). Heaped less flat moved by at most 0.11 eV (10% of its mean size), but for one case whose new search missed the lowest heap, by 2.0 eV."], "members": [{"member": "2 atoms", "note": "Its own record lists doubts.", "r²SCAN+rVV10": 0.49, "PBEsol": -0.19, "HSE06+D3(BJ)": 0.26}, {"member": "3 atoms", "note": "Its flat form's atoms differ in height by 0.9 Å, so that form isn't a level layer. Its own record lists doubts.", "r²SCAN+rVV10": 0.56, "PBEsol": 0.46, "rev-vdW-DF2": 0.57}, {"member": "4 atoms", "note": "Its own record lists doubts.", "r²SCAN+rVV10": 0.2, "PBEsol": 0.2, "rev-vdW-DF2": 0.19, "HSE06+D3(BJ)": -0.34}, {"member": "5 atoms", "note": "Its flat form's atoms differ in height by 1.6 Å, so that form isn't a level layer. Its own record lists doubts.", "r²SCAN+rVV10": -1.5, "PBEsol": -1.73, "rev-vdW-DF2": -1.82}, {"member": "6 atoms", "note": "Its flat form's atoms differ in height by 1.5 Å, so that form isn't a level layer. Its own record lists doubts.", "r²SCAN+rVV10": -2.31, "PBEsol": -2.03, "rev-vdW-DF2": -2.09, "HSE06+D3(BJ)": -2.3}], "agreement": {"margin": 0.05, "all methods": {"on_each_member's_sign": {"agree": 3, "disagree": 2}, "on_each_pair's_order": {"agree": 9, "disagree": 1}}, "PBEsol against r²SCAN+rVV10": {"on_each_member's_sign": {"agree": 4, "disagree": 1}, "on_each_pair's_order": {"agree": 9, "disagree": 1}, "mean_difference": -0.146, "mean_absolute_difference_as_percent_of_the_mean_size": 25.5, "mean_absolute_difference_in_changes_between_members_as_percent_of_their_mean_size": 27.8}, "rev-vdW-DF2 against r²SCAN+rVV10": {"on_each_member's_sign": {"agree": 4, "disagree": 0}, "on_each_pair's_order": {"agree": 6, "disagree": 0}, "mean_difference": -0.025, "mean_absolute_difference_as_percent_of_the_mean_size": 12.3, "mean_absolute_difference_in_changes_between_members_as_percent_of_their_mean_size": 15.9}, "HSE06+D3(BJ) against r²SCAN+rVV10": {"on_each_member's_sign": {"agree": 2, "disagree": 1}, "on_each_pair's_order": {"agree": 3, "disagree": 0}, "mean_difference": -0.253, "mean_absolute_difference_as_percent_of_the_mean_size": 26.0, "mean_absolute_difference_in_changes_between_members_as_percent_of_their_mean_size": 19.6}}}, {"quantity": "binding of the last atom, against a lone adatom, in eV", "methods_and_checks": ["Slab DFT in our DFT code, on the lowest flat and heaped clusters that a search with learned potentials and DFT found. Each semilocal method relaxed those, and any hybrid's or VASP's values are single points. A positive binding is a gain. One that breaks or much stretches a bond of the slab counts as reacted, and is used only where no other was found, or where most clusters react. A cluster is heaped if an atom sits on top of others, or stands over 1.2 Å above one and clearly further from the slab, so an upright one counts. Any other is called flat, and can be tilted, puckered or even three-dimensional. Either may be a saddle. This method missed our own marks against measurements. In r²SCAN+rVV10, dimers' binding on metals had a median error of 47% (0.09 eV; always guessing the measured median gives 34%), too strong in 6 of 14, with the right sign in 10 of 11 changes over 0.1 eV. Lone atoms' binding, nearly all on metals, had a median error of 26% (0.53 eV; always guessing the measured median gives 15%), too strong in 21 of 26, with the right sign in 48 of 62 changes over 0.1 eV. Whether the flat cluster of six is the lower gave the observed wetting in 50 of 59 pairs, and wrongly said 'wets' in 9 and 'does not wet' in 0, while guessing that metals alone are wetted gets 50. No nitride, silica or passivated face was among these. The search can miss a form's lowest cluster, and the slab, its mesh or a sheet's cell can be too small. A search of twice the effort from another seed, on 25 random pairs whose surface mostly stays intact, ended over 0.1 eV lower for 8 of 129 structures and as much higher for 1 (by at most 1.2 eV, or 11% of that one's binding against free atoms). It found 6 forms that the first hadn't, and missed 3. With a denser mesh (and a metal one layer thicker) or a wider sheet, the binding per atom of 12 clusters of four against free atoms moved by at most 0.09 eV (2%). Heaped less flat moved by at most 0.11 eV (10% of its mean size), but for one case whose new search missed the lowest heap, by 2.0 eV."], "members": [{"member": "2 atoms", "note": "Its own record lists doubts.", "r²SCAN+rVV10": -0.34, "PBEsol": 0.07, "rev-vdW-DF2": 0.15, "HSE06+D3(BJ)": -0.43}, {"member": "3 atoms", "note": "Its flat form's atoms differ in height by 0.9 Å, so that form isn't a level layer. Its own record lists doubts.", "r²SCAN+rVV10": 0.25, "PBEsol": 0.94, "rev-vdW-DF2": 0.96}, {"member": "4 atoms", "note": "Its own record lists doubts.", "r²SCAN+rVV10": 0.79, "PBEsol": 1.13, "rev-vdW-DF2": 1.31}, {"member": "5 atoms", "note": "Its flat form's atoms differ in height by 1.6 Å, so that form isn't a level layer. Its own record lists doubts.", "r²SCAN+rVV10": 1.34, "PBEsol": 2.1, "rev-vdW-DF2": 1.96}, {"member": "6 atoms", "note": "Its flat form's atoms differ in height by 1.5 Å, so that form isn't a level layer. Its own record lists doubts.", "r²SCAN+rVV10": 0.91, "PBEsol": 0.92, "rev-vdW-DF2": 1.06}], "agreement": {"margin": 0.05, "all methods": {"on_each_member's_sign": {"agree": 4, "disagree": 1}, "on_each_pair's_order": {"agree": 8, "disagree": 1, "too_close_to_tell": 1}}, "PBEsol against r²SCAN+rVV10": {"on_each_member's_sign": {"agree": 4, "disagree": 1}, "on_each_pair's_order": {"agree": 8, "disagree": 1, "too_close_to_tell": 1}, "mean_difference": 0.442, "mean_absolute_difference_as_percent_of_the_mean_size": 60.9, "mean_absolute_difference_in_changes_between_members_as_percent_of_their_mean_size": 46.0}, "rev-vdW-DF2 against r²SCAN+rVV10": {"on_each_member's_sign": {"agree": 4, "disagree": 1}, "on_each_pair's_order": {"agree": 9, "disagree": 1}, "mean_difference": 0.498, "mean_absolute_difference_as_percent_of_the_mean_size": 68.6, "mean_absolute_difference_in_changes_between_members_as_percent_of_their_mean_size": 31.1}}}, {"quantity": "energy per atom over the bulk metal, in eV", "methods_and_checks": ["Slab DFT in our DFT code, on the lowest flat and heaped clusters that a search with learned potentials and DFT found. Each semilocal method relaxed those, and any hybrid's or VASP's values are single points. A positive binding is a gain. One that breaks or much stretches a bond of the slab counts as reacted, and is used only where no other was found, or where most clusters react. A cluster is heaped if an atom sits on top of others, or stands over 1.2 Å above one and clearly further from the slab, so an upright one counts. Any other is called flat, and can be tilted, puckered or even three-dimensional. Either may be a saddle. This method missed our own marks against measurements. In r²SCAN+rVV10, dimers' binding on metals had a median error of 47% (0.09 eV; always guessing the measured median gives 34%), too strong in 6 of 14, with the right sign in 10 of 11 changes over 0.1 eV. Lone atoms' binding, nearly all on metals, had a median error of 26% (0.53 eV; always guessing the measured median gives 15%), too strong in 21 of 26, with the right sign in 48 of 62 changes over 0.1 eV. Whether the flat cluster of six is the lower gave the observed wetting in 50 of 59 pairs, and wrongly said 'wets' in 9 and 'does not wet' in 0, while guessing that metals alone are wetted gets 50. No nitride, silica or passivated face was among these. The search can miss a form's lowest cluster, and the slab, its mesh or a sheet's cell can be too small. A search of twice the effort from another seed, on 25 random pairs whose surface mostly stays intact, ended over 0.1 eV lower for 8 of 129 structures and as much higher for 1 (by at most 1.2 eV, or 11% of that one's binding against free atoms). It found 6 forms that the first hadn't, and missed 3. With a denser mesh (and a metal one layer thicker) or a wider sheet, the binding per atom of 12 clusters of four against free atoms moved by at most 0.09 eV (2%). Heaped less flat moved by at most 0.11 eV (10% of its mean size), but for one case whose new search missed the lowest heap, by 2.0 eV."], "members": [{"member": "2 atoms", "note": "Its own record lists doubts.", "r²SCAN+rVV10": 2.47, "PBEsol": 2.72, "rev-vdW-DF2": 2.65}, {"member": "3 atoms", "note": "Its flat form's atoms differ in height by 0.9 Å, so that form isn't a level layer. Its own record lists doubts.", "r²SCAN+rVV10": 2.33, "PBEsol": 2.42, "rev-vdW-DF2": 2.36}, {"member": "4 atoms", "note": "Its own record lists doubts.", "r²SCAN+rVV10": 2.12, "PBEsol": 2.22, "rev-vdW-DF2": 2.12}, {"member": "5 atoms", "note": "Its flat form's atoms differ in height by 1.6 Å, so that form isn't a level layer. Its own record lists doubts.", "r²SCAN+rVV10": 1.89, "PBEsol": 1.91, "rev-vdW-DF2": 1.85}, {"member": "6 atoms", "note": "Its flat form's atoms differ in height by 1.5 Å, so that form isn't a level layer. Its own record lists doubts.", "r²SCAN+rVV10": 1.81, "PBEsol": 1.89, "rev-vdW-DF2": 1.82}], "agreement": {"margin": 0.04, "all methods": {"on_each_member's_sign": {"agree": 5, "disagree": 0}, "on_each_pair's_order": {"agree": 9, "disagree": 0, "too_close_to_tell": 1}}, "PBEsol against r²SCAN+rVV10": {"on_each_member's_sign": {"agree": 5, "disagree": 0}, "on_each_pair's_order": {"agree": 9, "disagree": 0, "too_close_to_tell": 1}, "mean_difference": 0.108, "mean_absolute_difference_as_percent_of_the_mean_size": 5.1, "mean_absolute_difference_in_changes_between_members_as_percent_of_their_mean_size": 27.3}, "rev-vdW-DF2 against r²SCAN+rVV10": {"on_each_member's_sign": {"agree": 5, "disagree": 0}, "on_each_pair's_order": {"agree": 9, "disagree": 0, "too_close_to_tell": 1}, "mean_difference": 0.036, "mean_absolute_difference_as_percent_of_the_mean_size": 2.4, "mean_absolute_difference_in_changes_between_members_as_percent_of_their_mean_size": 26.7}}}]}